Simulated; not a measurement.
{"formula": "Cs2Ga2P2S9", "space_group": "Pmn2_1", "property": "orbital make-up of the electronic states", "method": {"name": "r²SCAN+rVV10, with Löwdin's projections of the states", "program": "our DFT code", "known_error": "In our tests on 61 crystals, our DFT code and VASP agreed within 0.05 eV on a centre and 1 point on a share nine times in ten, but another choice of orbitals often changes a share by 10 to 60% of itself, and typically moves a centre by 0.1 eV, or by 0.3 for an early metal's d and 0.7 for a metal's p."}, "notes": ["Our DFT code projects the states on free atoms' orbitals, made orthogonal by Löwdin's method, and our own script averages over energy, so counts and shares are approximate.", "A shell's centre is the mean energy of the middle 80% of its filled states, over all its element's atoms, and its marks are the means around their 10% and 90% points. Its count includes its share of the bonds, so a formally empty shell has one too.", "Energies are from the valence-band top, and states are counted down to −17 eV. A shell may have gaps between its marks, so its centre is a mean and needn't be a level. Weight in a distant band can pull a mark far out, and the centre too.", "The shares of the highest filled and the lowest empty state are means over any states that are degenerate with them. Those within 0.3 eV can differ, since a flatter band nearby can outweigh that state.", "The rest of the states lies in shells that aren't named, such as most elements' outer s, or in no orbital, as between the atoms. Most metals' empty p shells aren't projected on, so their neighbours' counts and shares take in part of that weight.", "The empty d shell of Cs isn't projected on, so the other atoms' shares take in part of that weight.", "These states are calculated without spin–orbit coupling, which would split Cs 5p.", "The remaining notes are on the crystal's structure and ground state.", "The gap in r²SCAN+rVV10 is typically 20 to 30% too narrow, by our tests."], "values": {"filled_shells": {"Cs 5p": {"electrons_per_atom": 6.0, "centre_eV": -7.12, "lower_mark_eV": -7.2, "upper_mark_eV": -6.8}, "Ga 4s": {"electrons_per_atom": 0.9, "centre_eV": -7.39, "lower_mark_eV": -13.2, "upper_mark_eV": -3.8}, "Ga 4p": {"electrons_per_atom": 1.7, "centre_eV": null, "lower_mark_eV": null, "upper_mark_eV": -1.4}, "P 3p": {"electrons_per_atom": 2.8, "centre_eV": null, "lower_mark_eV": null, "upper_mark_eV": -3.6}, "S 3p": {"electrons_per_atom": 4.6, "centre_eV": -2.11, "lower_mark_eV": -5.9, "upper_mark_eV": -0.5}}, "shares_within_0.3_eV_of_the_valence_band_top_percent": {"S 3p": 95, "P 3p": 1, "Ga 4p": 1, "the rest": 4}, "shares_within_0.3_eV_of_the_conduction_band_bottom_percent": {"S 3p": 52, "P 3p": 10, "Ga 4p": 2, "the rest": 36}, "shares_of_the_highest_filled_state_percent": {"S 3p": 96, "the rest": 3}, "shares_of_the_lowest_empty_state_percent": {"S 3p": 53, "P 3p": 11, "Ga 4p": 1, "Ga 4s": 1, "the rest": 35}}, "structure": {"cell": {"a": 7.128, "b": 12.164, "c": 9.873}, "sites": [["Cs", "2a", 0, 0.0962, 0], ["Cs", "2a", 0, 0.6172, 0.3445], ["Ga", "4b", 0.2403, 0.2977, 0.3042], ["P", "2a", 0, 0.0634, 0.4235], ["P", "2a", 0, 0.3129, 0.6137], ["S", "2a", 0, 0.1375, 0.6186], ["S", "2a", 0, 0.3475, 0.8083], ["S", "2a", 0, 0.3574, 0.1782], ["S", "2a", 0, 0.6512, 0.6971], ["S", "2a", 0, 0.9057, 0.4663], ["S", "4b", 0.2401, 0.1069, 0.321], ["S", "4b", 0.2398, 0.3702, 0.5213]], "relaxed_in": "r²SCAN+rVV10", "starting_structure": "a guess, made by putting other elements into another crystal's structure, and relaxing or resizing it with learned potentials"}, "ground_state": {"method": "r²SCAN+rVV10", "program": "our DFT code", "energy_above_hull_meV_per_atom": 0, "magnetic_order": "none"}, "notes_on_the_results": {"notes": ["Part of Ga 4p lies far down, among the s bands, which pull its lower mark down to −13.0 eV, and can pull its centre too, which comes out at −5.73 eV, so neither is given as a value.", "Part of P 3p lies far down, among the s bands, which pull its lower mark down to −13.0 eV, and can pull its centre too, which comes out at −7.45 eV, so neither is given as a value.", "The highest energy at which Cs 5p holds most of the states is −6.98 eV, and the next band begins 0.35 eV above that."]}, "run_times": {"this_property": ["Our DFT code, r²SCAN+rVV10 single point with density of states (30 atoms, 36 k-points, 240-point k-mesh for the density of states): 4.3 min on 16 vCPUs (Intel Xeon)."]}}